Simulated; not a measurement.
{"formula": "Ra2LuPaO6", "space_group": "Fm-3m", "property": "effective masses", "method": {"name": "r²SCAN without spin–orbit coupling or phonons, as the bare bands' conductivity masses, averaged over each edge's carriers at 300 K", "program": "The DFT code and BoltzTraP2 26.3.1"}, "notes": ["The distance to the next band is the least at one k-point, among the states within 0.1 eV of the edge.", "A density-of-states mass gives the effective density of states at 300 K, and can lie under the conductivity mass where a band isn't parabolic.", "r²SCAN puts lutetium's filled 4f level too high, so it may form the valence top here or mix into it, where a real crystal's doesn't.", "Values are capped at 50 mₑ. A heavier mass is only rough, and the interpolation's noise can make it far too light.", "In reality an actinide's 5f bands are much changed by spin–orbit coupling and by correlation, which are left out, so the figures for any edge that is made of them are only a rough guide.", "Coordinates of k are in the reciprocal axes of the conventional cell.", "The remaining notes are on the crystal's structure and ground state.", "Nearly all the compounds of Ra from which the hull is built are copies of like elements' compounds, so a missing competing phase is likelier than usual.", "Few compounds of Pa have been made, so a missing competing phase is likelier than usual.", "Where empty 5f levels set the gap, that in r²SCAN can be far narrower than a hybrid functional's, and we haven't tested it against measurement.", "With spin–orbit coupling a gap in r²SCAN is usually too narrow, so it needn't be nearer the real one than the gap without."], "caution": "Some of these results are doubtful; see the notes after them.", "structure": {"cell": {"a": 8.79}, "sites": [["Ra", "8c", 0.25, 0.25, 0.25], ["Lu", "4a", 0, 0, 0], ["Pa", "4b", 0.5, 0.5, 0.5], ["O", "24e", 0.2519, 0, 0]], "relaxed_in": "r²SCAN", "starting_structure": "a guess, made by putting other elements into another crystal's structure, with its cell estimated from like compounds, by learned potentials and a fit to DFT's volumes"}, "values": {"electron_mass_mₑ": "over 50", "electron_density_of_states_mass_mₑ": 36, "effective_density_of_conduction_states_at_300_K_per_cm3": 5.3e+21, "conduction_bottom_at": "Γ", "distance_to_the_next_conduction_band_eV": 0.55, "hole_mass_mₑ": 1.1, "hole_density_of_states_mass_mₑ": 11, "effective_density_of_valence_states_at_300_K_per_cm3": 9e+20, "valence_top_at": "near k = (1, 0.29, 0)", "distance_to_the_next_valence_band_eV": 0.0}, "ground_state": {"method": "r²SCAN", "program": "dft", "energy_above_hull_meV_per_atom": 0, "magnetic_order": "none"}, "notes_on_the_results": {"notes": ["Electrons, whose edge lies at Γ: 96 mₑ in all directions. Their density-of-states mass, with all bands and valleys, is 35.5 mₑ. At the edge's own wavevector, the next band lies 0.82 eV higher. Among the states within 0.1 eV of the edge, that vertical distance falls to about 0.55 eV.", "HSE06 puts the conduction bottom at L, so the electrons' masses may differ from these.", "HSE06 puts the valence top at W, so the holes' masses may differ from these.", "With spin–orbit coupling the conduction bottom is at L, so the electrons' masses may differ from these."], "on_the_method": {"known_error": "We have no test on bands as narrow as its electrons', whose masses depend strongly on the functional, and whose real carriers often hop as small polarons."}}, "run_times": {"this_property": ["r²SCAN single point with band energies, 2 runs (10 atoms, 4×4×4 k-mesh): 9 s (bands at 20 k-points) and 32 s (bands at 124 k-points) on 4 vCPUs (Intel Xeon).", "r²SCAN single point with band energies, 4 runs (10 atoms, 4×4×4 k-mesh): from 7 s (bands at 249 k-points) to 16 s (bands at 320 k-points) on 16 vCPUs, summing to 48 s.", "BoltzTraP2, band interpolation and Boltzmann transport (10 atoms, 4 bands, 614 irreducible k-points): 17 s on 4 vCPUs (Intel Xeon).", "Together these used 17 vCPU-minutes."]}}